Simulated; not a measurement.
{"formula": "Ag2ZnO2", "space_group": "P4_32_12", "property": "Bader charges", "method": {"name": "r²SCAN, with Bader's analysis of the density", "program": "our DFT code", "known_error": "In our tests on over 100 crystals, our DFT code's and VASP's mean charges of an element differed by 0.01 e in the median, and by about 0.3 e at most, in perchlorates, where our DFT code's match a calculation with all the electrons."}, "notes": ["A Bader charge is not an oxidation state: in a salt it's usually smaller, and in an alloy it also counts how the atoms share the space.", "Our own script averages the atoms' charges, and gives any maximum of the density on a bond between two like atoms of a non-metal or metalloid to those atoms.", "The remaining notes are on the crystal's structure and ground state.", "r²SCAN puts Cu's and Ag's filled d levels too high, so such a compound's gap is typically 0.8 to 1.5 eV too narrow, and can close."], "values": {"mean_charges_e": {"Ag": 0.49, "Zn": 1.3, "O": -1.14}, "mean_basin_volumes_Å3": {"Ag": 17.8, "Zn": 10.6, "O": 12.3}}, "structure": {"cell": {"a": 5.957, "c": 7.966}, "sites": [["Ag", "8b", 0.0033, 0.2549, 0.1238], ["Zn", "4a", 0.7873, 0.7873, 0], ["O", "8b", 0.118, 0.7553, 0.0434]], "relaxed_in": "r²SCAN", "starting_structure": "a guess, made by putting other elements into another crystal's structure, and relaxing or resizing it with learned potentials"}, "ground_state": {"method": "r²SCAN", "program": "our DFT code", "energy_above_hull_meV_per_atom": 12, "magnetic_order": "none"}, "run_times": {"this_property": ["Our DFT code, r²SCAN single point with Bader charges (20 atoms, 150 k-points): 46 s on 4 vCPUs (AMD EPYC)."]}}